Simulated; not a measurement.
{"series": "Clusters of 5 atoms on TiN(111), with a full layer of O in the places of the next N, and H on one O in three", "what_changes": "the metal", "about": "These values are gathered from the members' own records, and the series may have further members that aren't given here. A pair of members is compared in the methods that have both. The methods disagree on it if two put it in opposite orders, each by more than any stated margin, and it's otherwise too close to tell if one is within that margin. Signs are counted likewise. A percentage is null where the mean size is within the margin. Agreement between methods doesn't show that they're right.", "quantities": [{"quantity": "heaped less flat, for the whole cluster (positive if flat is lower), in eV", "methods_and_checks": ["Slab DFT in our DFT code, on the lowest flat and heaped clusters that a search with learned potentials and DFT found. Each semilocal method relaxed those, and any hybrid's or VASP's values are single points. A positive binding is a gain. One that breaks or much stretches a bond of the slab counts as reacted, and is used only where no other was found, or where most clusters react. A cluster is heaped if an atom sits on top of others, or stands over 1.2 Å above one and clearly further from the slab, so an upright one counts. Any other is called flat, and can be tilted, puckered or even three-dimensional. Either may be a saddle. This method missed our own marks against measurements. In r²SCAN+rVV10, dimers' binding on metals had a median error of 47% (0.09 eV; always guessing the measured median gives 34%), too strong in 6 of 14, with the right sign in 10 of 11 changes over 0.1 eV. Lone atoms' binding, nearly all on metals, had a median error of 26% (0.53 eV; always guessing the measured median gives 15%), too strong in 21 of 26, with the right sign in 48 of 62 changes over 0.1 eV. Whether the flat cluster of six is the lower gave the observed wetting in 50 of 59 pairs, and wrongly said 'wets' in 9 and 'does not wet' in 0, while guessing that metals alone are wetted gets 50. No nitride, silica or passivated face was among these. The search can miss a form's lowest cluster, and the slab, its mesh or a sheet's cell can be too small. A search of twice the effort from another seed, on 25 random pairs whose surface mostly stays intact, ended over 0.1 eV lower for 8 of 129 structures and as much higher for 1 (by at most 1.2 eV, or 11% of that one's binding against free atoms). It found 6 forms that the first hadn't, and missed 3. With a denser mesh (and a metal one layer thicker) or a wider sheet, the binding per atom of 12 clusters of four against free atoms moved by at most 0.09 eV (2%). Heaped less flat moved by at most 0.11 eV (10% of its mean size), but for one case whose new search missed the lowest heap, by 2.0 eV."], "members": [{"member": "Co", "note": "Its flat form's atoms differ in height by 1.1 Å, so that form isn't a level layer. A reacted structure lies 1.5 eV lower in r²SCAN+rVV10. Its own record lists doubts.", "r²SCAN+rVV10": -0.07, "RPBE": -0.66}, {"member": "Cu", "note": "Its flat form's atoms differ in height by 1.1 Å, so that form isn't a level layer. In RPBE its lone adatom is another, from a wider search. Its own record lists doubts.", "r²SCAN+rVV10": -0.21, "RPBE": -0.65, "PBEsol": -0.26}, {"member": "Mo", "note": "A reacted structure lies 1.9 eV lower in r²SCAN+rVV10. Its own record lists doubts.", "r²SCAN+rVV10": -1.18, "RPBE": -1.59, "PBEsol": -1.41}, {"member": "Rh", "note": "Its flat form's atoms differ in height by 1.1 Å, so that form isn't a level layer. A reacted structure lies 1.6 eV lower in r²SCAN+rVV10. Its own record lists doubts.", "r²SCAN+rVV10": -1.07}, {"member": "W", "note": "Its flat form's atoms differ in height by 1.2 Å, so that form isn't a level layer. A reacted structure lies 2.4 eV lower in r²SCAN+rVV10. Its own record lists doubts.", "r²SCAN+rVV10": -1.46, "RPBE": -1.91, "PBEsol": -1.84}], "agreement": {"margin": 0.05, "RPBE against r²SCAN+rVV10": {"on_each_member's_sign": {"agree": 4, "disagree": 0}, "on_each_pair's_order": {"agree": 5, "disagree": 0, "too_close_to_tell": 1}, "mean_difference": -0.473, "mean_absolute_difference_as_percent_of_the_mean_size": 64.7, "mean_absolute_difference_in_changes_between_members_as_percent_of_their_mean_size": 10.7}, "PBEsol against r²SCAN+rVV10": {"on_each_member's_sign": {"agree": 3, "disagree": 0}, "on_each_pair's_order": {"agree": 3, "disagree": 0}, "mean_difference": -0.22, "mean_absolute_difference_as_percent_of_the_mean_size": 23.2, "mean_absolute_difference_in_changes_between_members_as_percent_of_their_mean_size": 26.4}}}, {"quantity": "binding per atom, against lone adatoms, in eV", "methods_and_checks": ["Slab DFT in our DFT code, on the lowest flat and heaped clusters that a search with learned potentials and DFT found. Each semilocal method relaxed those, and any hybrid's or VASP's values are single points. A positive binding is a gain. One that breaks or much stretches a bond of the slab counts as reacted, and is used only where no other was found, or where most clusters react. A cluster is heaped if an atom sits on top of others, or stands over 1.2 Å above one and clearly further from the slab, so an upright one counts. Any other is called flat, and can be tilted, puckered or even three-dimensional. Either may be a saddle. This method missed our own marks against measurements. In r²SCAN+rVV10, dimers' binding on metals had a median error of 47% (0.09 eV; always guessing the measured median gives 34%), too strong in 6 of 14, with the right sign in 10 of 11 changes over 0.1 eV. Lone atoms' binding, nearly all on metals, had a median error of 26% (0.53 eV; always guessing the measured median gives 15%), too strong in 21 of 26, with the right sign in 48 of 62 changes over 0.1 eV. Whether the flat cluster of six is the lower gave the observed wetting in 50 of 59 pairs, and wrongly said 'wets' in 9 and 'does not wet' in 0, while guessing that metals alone are wetted gets 50. No nitride, silica or passivated face was among these. The search can miss a form's lowest cluster, and the slab, its mesh or a sheet's cell can be too small. A search of twice the effort from another seed, on 25 random pairs whose surface mostly stays intact, ended over 0.1 eV lower for 8 of 129 structures and as much higher for 1 (by at most 1.2 eV, or 11% of that one's binding against free atoms). It found 6 forms that the first hadn't, and missed 3. With a denser mesh (and a metal one layer thicker) or a wider sheet, the binding per atom of 12 clusters of four against free atoms moved by at most 0.09 eV (2%). Heaped less flat moved by at most 0.11 eV (10% of its mean size), but for one case whose new search missed the lowest heap, by 2.0 eV."], "members": [{"member": "Co", "note": "Its flat form's atoms differ in height by 1.1 Å, so that form isn't a level layer. A reacted structure lies 1.5 eV lower in r²SCAN+rVV10. Its own record lists doubts.", "r²SCAN+rVV10": 0.99, "RPBE": 1.31}, {"member": "Cu", "note": "Its flat form's atoms differ in height by 1.1 Å, so that form isn't a level layer. In RPBE its lone adatom is another, from a wider search. Its own record lists doubts.", "r²SCAN+rVV10": 1.32, "RPBE": 1.3, "PBEsol": 1.26}, {"member": "Ir", "note": "A reacted structure lies 2.3 eV lower in r²SCAN+rVV10. Its own record lists doubts.", "r²SCAN+rVV10": 2.93, "RPBE": 2.94}, {"member": "Mo", "note": "A reacted structure lies 1.9 eV lower in r²SCAN+rVV10. Its own record lists doubts.", "r²SCAN+rVV10": 1.86, "RPBE": 1.89, "PBEsol": 1.69}, {"member": "Rh", "note": "Its flat form's atoms differ in height by 1.1 Å, so that form isn't a level layer. A reacted structure lies 1.6 eV lower in r²SCAN+rVV10. Its own record lists doubts.", "r²SCAN+rVV10": 1.41, "RPBE": 1.75, "PBEsol": 1.45}, {"member": "Ru", "note": "A reacted structure lies 1.8 eV lower in r²SCAN+rVV10. Its own record lists doubts.", "r²SCAN+rVV10": 1.84, "RPBE": 2.3, "PBEsol": 1.8}, {"member": "W", "note": "Its flat form's atoms differ in height by 1.2 Å, so that form isn't a level layer. A reacted structure lies 2.4 eV lower in r²SCAN+rVV10. Its own record lists doubts.", "r²SCAN+rVV10": 2.31, "PBEsol": 2.07}], "agreement": {"margin": 0.04, "RPBE against r²SCAN+rVV10": {"on_each_member's_sign": {"agree": 6, "disagree": 0}, "on_each_pair's_order": {"agree": 13, "disagree": 0, "too_close_to_tell": 2}, "mean_difference": 0.19, "mean_absolute_difference_as_percent_of_the_mean_size": 11.4, "mean_absolute_difference_in_changes_between_members_as_percent_of_their_mean_size": 31.3}, "PBEsol against r²SCAN+rVV10": {"on_each_member's_sign": {"agree": 5, "disagree": 0}, "on_each_pair's_order": {"agree": 9, "disagree": 0, "too_close_to_tell": 1}, "mean_difference": -0.094, "mean_absolute_difference_as_percent_of_the_mean_size": 6.3, "mean_absolute_difference_in_changes_between_members_as_percent_of_their_mean_size": 28.4}}}, {"quantity": "energy per atom over the bulk metal, in eV", "methods_and_checks": ["Slab DFT in our DFT code, on the lowest flat and heaped clusters that a search with learned potentials and DFT found. Each semilocal method relaxed those, and any hybrid's or VASP's values are single points. A positive binding is a gain. One that breaks or much stretches a bond of the slab counts as reacted, and is used only where no other was found, or where most clusters react. A cluster is heaped if an atom sits on top of others, or stands over 1.2 Å above one and clearly further from the slab, so an upright one counts. Any other is called flat, and can be tilted, puckered or even three-dimensional. Either may be a saddle. This method missed our own marks against measurements. In r²SCAN+rVV10, dimers' binding on metals had a median error of 47% (0.09 eV; always guessing the measured median gives 34%), too strong in 6 of 14, with the right sign in 10 of 11 changes over 0.1 eV. Lone atoms' binding, nearly all on metals, had a median error of 26% (0.53 eV; always guessing the measured median gives 15%), too strong in 21 of 26, with the right sign in 48 of 62 changes over 0.1 eV. Whether the flat cluster of six is the lower gave the observed wetting in 50 of 59 pairs, and wrongly said 'wets' in 9 and 'does not wet' in 0, while guessing that metals alone are wetted gets 50. No nitride, silica or passivated face was among these. The search can miss a form's lowest cluster, and the slab, its mesh or a sheet's cell can be too small. A search of twice the effort from another seed, on 25 random pairs whose surface mostly stays intact, ended over 0.1 eV lower for 8 of 129 structures and as much higher for 1 (by at most 1.2 eV, or 11% of that one's binding against free atoms). It found 6 forms that the first hadn't, and missed 3. With a denser mesh (and a metal one layer thicker) or a wider sheet, the binding per atom of 12 clusters of four against free atoms moved by at most 0.09 eV (2%). Heaped less flat moved by at most 0.11 eV (10% of its mean size), but for one case whose new search missed the lowest heap, by 2.0 eV."], "members": [{"member": "Co", "note": "Its flat form's atoms differ in height by 1.1 Å, so that form isn't a level layer. A reacted structure lies 1.5 eV lower in r²SCAN+rVV10. Its own record lists doubts.", "r²SCAN+rVV10": 2.12, "RPBE": 1.98}, {"member": "Cu", "note": "Its flat form's atoms differ in height by 1.1 Å, so that form isn't a level layer. In RPBE its lone adatom is another, from a wider search. Its own record lists doubts.", "r²SCAN+rVV10": 1.6, "RPBE": 1.25, "PBEsol": 1.57}, {"member": "Ir", "note": "A reacted structure lies 2.3 eV lower in r²SCAN+rVV10. Its own record lists doubts.", "r²SCAN+rVV10": 3.28, "RPBE": 2.84, "PBEsol": 3.35}, {"member": "Mo", "note": "A reacted structure lies 1.9 eV lower in r²SCAN+rVV10. Its own record lists doubts.", "r²SCAN+rVV10": 2.88, "RPBE": 2.6, "PBEsol": 2.86}, {"member": "Rh", "note": "Its flat form's atoms differ in height by 1.1 Å, so that form isn't a level layer. A reacted structure lies 1.6 eV lower in r²SCAN+rVV10. Its own record lists doubts.", "r²SCAN+rVV10": 2.62, "RPBE": 2.14, "PBEsol": 2.72}, {"member": "Ru", "note": "A reacted structure lies 1.8 eV lower in r²SCAN+rVV10. Its own record lists doubts.", "r²SCAN+rVV10": 3.12, "RPBE": 2.65, "PBEsol": 3.18}, {"member": "W", "note": "Its flat form's atoms differ in height by 1.2 Å, so that form isn't a level layer. A reacted structure lies 2.4 eV lower in r²SCAN+rVV10. Its own record lists doubts.", "r²SCAN+rVV10": 3.52, "RPBE": 3.16, "PBEsol": 3.42}], "agreement": {"margin": 0.04, "RPBE against r²SCAN+rVV10": {"on_each_member's_sign": {"agree": 7, "disagree": 0}, "on_each_pair's_order": {"agree": 21, "disagree": 0}, "mean_difference": -0.36, "mean_absolute_difference_as_percent_of_the_mean_size": 13.2, "mean_absolute_difference_in_changes_between_members_as_percent_of_their_mean_size": 17.4}, "PBEsol against r²SCAN+rVV10": {"on_each_member's_sign": {"agree": 6, "disagree": 0}, "on_each_pair's_order": {"agree": 15, "disagree": 0}, "mean_difference": 0.0133, "mean_absolute_difference_as_percent_of_the_mean_size": 2.2, "mean_absolute_difference_in_changes_between_members_as_percent_of_their_mean_size": 11.7}}}]}